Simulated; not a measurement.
{"what": "One Cl atom of 25 eV hits a rearranged form of amorphous Si₃N₄ with NH₂ and NH, along the normal, as an ion from a plasma would", "aimed_at": "point 1 of an evenly scattered sequence", "series": "Other records change one of the energy, the projectile, the angle, the aim and the surface.", "method": "Born–Oppenheimer dynamics on r²SCAN forces from plane-wave PAW DFT in VASP, at a cutoff of 400 eV, with the PAW files Si_GW, N_GW_new, H_GW and Cl_h, the Γ point, Gaussian smearing of 0.08 eV and no dipole correction. Our script moved the atoms by velocity Verlet, with a varying time step. The slab was relaxed in r²SCAN, to forces of 0.04 eV/Å, and starts at rest, with no thermal or zero-point motion. The Cl arrives as a neutral atom with 25 eV far from the surface, and stands for an ion that has been neutralised on its way in. It starts spin-polarised, and the total spin is free to change. The atoms at the slab's back are on weak springs, with friction and a mass of at least 16 daltons, so that they take up the shock as a deep solid would. Atoms over 6.1 Å to the side of the first contact have a weaker friction, which takes up what would have spread sideways, unless the projectile has touched them or they're off their sites. Spin-polarised states are tried as atoms come loose. They're also tried every 70 steps while a bond is broken. From 293 fs on, up to 32 more trials come every four steps while a recoil of B, C, N, O, S, Se, Mo or W that has been torn from its bonds has no moment, or has come back with a high spin (when a lower one is tried), and up to 20 of them every ten steps while a bond is broken and there's no spin. A torn recoil counts as loose. If a trial's state is lower, and the atom or group that gains the moment is loose, that gets the difference back as motion, having been pulled back by too high a state. Otherwise the difference is lost. Whatever comes clear of the slab is taken out of the cell, and its energy is corrected for the rest of its way by calculating it and the slab apart. The run ends 60 fs after the last atom had 1 eV or was on its way out, or at a limit of time or steps. It goes on for up to 510 fs after the hardest collision while a halogen, or a projectile heavier than He, is driven in and most of the energy is potential, since it may then rebound. This one first stopped at 293 fs, and was continued in case a displaced atom had been slow only at its turning point. If a bond has changed, an atom other than H is over 2 Å from its place, or the slab has gained or lost an atom, it's then relaxed with its back held, which is a sudden quench.", "surface": "The slab was cut from a glass that learned NEP potentials quenched from the melt, and that r²SCAN+rVV10 relaxed to zero stress. Its lower part is held, and the cut bonds there are capped with H. The learned PET-MAD-S 1.6 annealed both the glass and the slab's top, and r²SCAN+rVV10 then chose among several forms. This is one patch of 1.2 nm² of one glass, whose sites differ from each other and from other patches'. Its top has tetrahedra that share an edge, which may be unusually reactive. All that, and any count in its name, describes the surface as it was first made. A further search with nothing added, on learned potentials and then in DFT, found a rearranged form, which is the start here. Its energy against the first, in eV a cell, is -0.89 in r²SCAN+rVV10, -1.07 in RPBE and -0.80 in rev-vdW-DF2. Back bonds broken: 3 Si–N. New ones: 2 Si–N. It has 2 more NH and 1 fewer NH₂. Pairs of tetrahedra that share an edge, which may be unusually reactive: 6, against 5 at first. A real surface needn't have this form. For this impact it was repeated sideways, to 2 times the area. The cell is Si₆₂N₉₂H₅₆, over 233 Å², and 10.2 Å thick. Here only 54 atoms count as its back, and the rest are free.", "known_errors": "This is one trajectory, and no yield or mean. The first collision changes smoothly with the aim and the energy, but what leaves and what damage stays can change wholly with a shift of a few tenths of an Å, as a real surface's vibrations would bring. The surface is undamaged, where one under a plasma is soon disordered. The electrons stay in their ground state, so an ion's neutralisation energy and any heating of the electrons are left out. Along the part of its path that lies no more than 1 Å outside the slab, Lindhard and Scharff's formula puts the projectile's loss to them at 2.3 eV (9% of its energy), which is only a rough guide for so slow an atom, and ignores the slab's gap, which should lessen it. The usual cells' sizes and frictions were tested with the learned potential NEP89 and a ZBL repulsion, on 780 impacts of Ar at 25 to 75 eV on 13 surfaces, against cells of about 800 to 1,500 atoms, which for the amorphous ones were wider but no deeper. The projectile's fate was the same in 97%, and the energy that it kept differed by a mean 0.4% of the impact's. Where either cell lost an atom off its top, both lost as many in about 70%. The counts of broken bonds differed by 28% of their mean. This sort of impact hasn't been checked against measurements.", "depths": "Depths count down from the host's top, which is the highest atom of its own elements in the slab at rest, outside any loose molecule, and are negative above that. Bonds are judged by distance.", "first_atoms_near_the_line_of_flight_in_r²SCAN": [{"atom": "N", "depth_Å": 4.2, "off_the_line_by_Å": 1.12, "bonded_to": "3 Si", "its_shortest_bond_Å": 1.69, "Bader_charge_e": -2.3}, {"atom": "Si", "depth_Å": 5.21, "off_the_line_by_Å": 0.41, "bonded_to": "4 N", "its_shortest_bond_Å": 1.74, "Bader_charge_e": 3.04}, {"atom": "N", "depth_Å": 4.34, "off_the_line_by_Å": 1.95, "bonded_to": "3 Si", "its_shortest_bond_Å": 1.72, "Bader_charge_e": -2.29}, {"atom": "N", "depth_Å": 5.55, "off_the_line_by_Å": 1.71, "bonded_to": "3 Si", "its_shortest_bond_Å": 1.75, "Bader_charge_e": -2.29}], "outcome_in_r²SCAN": "The Cl stays, and once relaxed lies 1.3 Å beneath the host's top, 2.25 Å from the nearest H. Nothing leaves within 556 fs. Once relaxed, atoms of the slab that have moved by over 1 Å: 1 H (it began 1.4 Å beneath the host's top). The furthest move is 1.05 Å. Bonds between its remaining atoms that are broken: none. New ones: none.", "the_trajectory_in_r²SCAN": {"fs": 556, "steps": 398, "the_projectile's_greatest_depth_Å": 4.43, "its_closest_approaches_Å": {"H": 1.79, "N": 1.64, "Si": 1.63}, "greatest_kinetic_energy_of_one_of_the_slab's_atoms_eV": {"Si": {"in_the_trajectory": 3.64, "from_a_head-on_collision_of_two_free_atoms": 24.66}, "N": {"in_the_trajectory": 3.86, "from_a_head-on_collision_of_two_free_atoms": 20.3}, "H": {"in_the_trajectory": 0.2, "from_a_head-on_collision_of_two_free_atoms": 2.69, "note": "This leaves out the H atoms at the slab's back, which were given a mass of 16 daltons."}}, "where_the_energy_is_at_the_end_eV": {"the_motion_of_all_that_left": 0.0, "the_motion_of_all_that_stayed": 3.48, "potential_energy": 3.86, "taken_up_by_friction": 17.99, "lost_by_the_total's_error": -0.34}, "some_steps": {"columns": ["fs", "the projectile's depth, Å", "its kinetic energy, eV", "its nearest atom, Å", "the slab's kinetic energy, eV", "the potential energy, eV"], "rows": [[0.8, -1.04, 25.55, "H 2.97", 0.0, -0.55], [6.1, -0.41, 25.64, "H 2.53", 0.02, -0.66], [11.4, 0.22, 25.63, "H 2.17", 0.04, -0.66], [16.8, 0.85, 25.45, "H 2.02", 0.06, -0.5], [22.1, 1.48, 25.27, "H 2.15", 0.17, -0.43], [27.5, 2.11, 24.83, "H 2.36", 0.32, -0.14], [33.0, 2.73, 22.74, "N 1.93", 0.53, 1.73], [39.0, 3.35, 16.65, "N 1.65", 1.94, 6.41], [45.4, 3.85, 8.11, "Si 1.63", 6.02, 10.88], [83.6, 4.37, 0.86, "N 2.42", 7.73, 14.73], [241.1, 3.74, 0.2, "H 2.19", 5.25, 9.29], [362.5, 3.85, 0.07, "Si 2.09", 3.94, 7.06], [524.3, 3.19, 0.15, "H 2.15", 3.37, 4.32]]}}, "the_hardest_collision": {"about": "The step with the greatest force on the projectile, before anything had left. Its potential energy counts from the slab at rest and the projectile far away, and is a single point in each method on r²SCAN's structures.", "fs": 45.4, "depth_Å": 3.85, "nearest_atom": "Si", "distance_Å": 1.63, "r²SCAN_force_eV_per_Å": 27.8, "the_projectile's_kinetic_energy_eV": 8.11, "potential_energy_eV": {"r²SCAN": 10.88, "r²SCAN+rVV10": 10.64, "PBEsol": 9.89, "RPBE": 11.54}, "the_methods'_spread": "1.65 eV, which is 7% of the impact's energy", "potential_energy_in_tests_eV": {"r²SCAN with a cutoff of 600 eV": 10.83}}, "afterwards": {"about": "The slab was relaxed in r²SCAN to forces of 0.06 eV/Å, which can leave a few tenths of an eV of strain. The lasting energy is that of this slab over the untouched slab's and the free projectile's. The other methods' are single points on r²SCAN's structures.", "lasting_energy_eV (negative is downhill)": {"r²SCAN": -1.19, "r²SCAN+rVV10": -1.35, "PBEsol": -1.49, "RPBE": -0.97}, "methods_on_its_sign": "they agree", "starting_places_with_no_like_atom_within_1_Å": "1 H", "net_moment_before_and_after_μB": [0.0, 0.9], "the_projectile's_place": "-0.06 -0.76 -1.32", "the_furthest_moves_of_over_1_Å": ["H from 2.00 -3.48 -1.36 to 1.61 -2.55 -1.68"]}, "starting_structure": {"about": "36 atoms at and beneath the first contact, relaxed in r²SCAN. All places are in Cartesian Å, with x and y from the aim, and z from the host's top. The line of flight crosses x = y = 0 at z = 2.73.", "cell": [[-10.136, 10.854, 0.0], [-11.321, -10.854, 0.0], [0.0, 0.0, 24.2]], "r²SCAN_gap_on_these_k-points_eV": 4.22, "atoms": ["H 2.81 3.44 0.73", "H -4.10 -1.17 -0.88", "H 0.13 2.11 -1.05", "H 3.26 -2.44 -1.13", "H 2.00 -3.48 -1.36", "N 1.08 2.17 -1.40", "N -4.95 -1.18 -1.43", "Si 2.14 3.57 -1.51", "N 2.59 -2.79 -1.81", "H 0.64 -5.15 -2.11", "H 2.24 -0.89 -2.41", "H -0.08 3.54 -2.60", "N 3.00 2.65 -2.66", "N -1.04 3.28 -2.77", "Si 1.78 1.47 -2.84", "N 2.47 -0.06 -2.98", "H -0.92 -2.07 -3.08", "Si 3.33 -3.29 -3.30", "N -3.11 1.97 -3.31", "N 4.36 -1.90 -3.72", "Si -2.58 -3.54 -3.79", "Si -1.45 1.96 -3.83", "N -1.50 -2.26 -3.88", "Si 3.82 -0.27 -4.04", "N -3.81 -0.68 -4.13", "N -1.09 0.29 -4.20", "N 1.95 -3.86 -4.32", "N 0.97 1.69 -4.34", "Si -4.18 1.04 -4.34", "Si -2.19 -0.91 -4.63", "Si 0.33 0.25 -5.21", "Si 0.52 3.04 -5.36", "N -1.15 2.70 -5.42", "N 1.17 -1.24 -5.55", "Si 1.42 -2.96 -5.74", "N 0.00 0.63 -6.90"]}, "run_times": ["r²SCAN relaxation in VASP (210 atoms): 3,428 s on 32 vCPUs (Intel Xeon).", "single points of a free atom or molecule in VASP, in several spin states (r²SCAN), 2 runs (1 atoms): 28 to 45 s each on 16 vCPUs (AMD EPYC).", "a leg of a r²SCAN trajectory in VASP, 12 runs (211 atoms): 3,138 to 8,176 s each on 32 vCPUs (AMD EPYC, Intel Xeon).", "r²SCAN relaxation in VASP, after an impact, 3 runs (211 atoms): 2,071 to 14,566 s each on 32 vCPUs (AMD EPYC, Intel Xeon).", "single points in VASP (r²SCAN, r²SCAN+rVV10, PBEsol, RPBE), 3 runs (210 to 211 atoms): 425 to 1,175 s each on 32 vCPUs (AMD EPYC, Intel Xeon).", "single points of a free atom or molecule in VASP, in several spin states (r²SCAN, r²SCAN+rVV10, PBEsol, RPBE) (1 atoms): 68 s on 16 vCPUs (AMD EPYC).", "r²SCAN single point in VASP, with Bader's charges by critic2 (210 atoms): 296 s on 32 vCPUs (AMD EPYC).", "single point in VASP (r²SCAN), 2 runs (210 to 211 atoms): 468 to 722 s each on 32 vCPUs (Intel Xeon)."]}